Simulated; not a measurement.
{"material": "Fm-3m Al(111) on P-3m1 HfSe₂(0001)", "family": "metals on semiconductors and insulators", "design": {"substrate": "HfSe2", "film": "Al", "fit": 1}, "method": "One abrupt interface between two stoichiometric slabs in vacuum, at 0 K, with the film strained to the substrate. Each crystal was relaxed beforehand in r²SCAN+rVV10 in VASP. The learned potential PET-MAD ranked its faces and endings, and with D3 chose the arrangement, and but for a ferromagnet set the film's thinning and inner displacements and each slab's far face, which DFT holds as they are. r²SCAN+rVV10 in our DFT code (PAW, 480 eV, dipole correction) relaxed up to 6 Å on each side of the interface, and the same atoms of each slab alone, for up to three pairs of endings. The values are those of the pair with the highest work of separation less what its two cuts cost in the potential. Band edges are those of the unstrained bulk crystals in HSE06, plus any spin–orbit shift from r²SCAN in VASP, lined up by the atoms' potentials in each slab's middle, and followed to the interface along any field there.", "check_against_measurements": {"summary": "The barriers were compared with published measurements on 249 pairs, whatever face was measured and with a pair's two barriers related by its measured gap, and were 0.45 eV off for electrons and 0.53 for holes (root mean square), with the largest misses on wide gaps. Their differences between two substrates under one metal beat predicting none, though for electrons only narrowly without the gaps of over 5 eV, but those between two metals on one substrate didn't: they were 0.44 eV off against 0.38, though 70% of those measured at 0.2 eV or more had the right sign. The works were compared with those of 62 pairs, mostly from liquid drops on ceramics or glass and then raised by 28% (the median by which the solid metals' calculated surface energies exceed their liquids' measured surface tensions), and were 0.76 J/m² too high on average, most of all on nitrides, SiC and diamond, and their differences were worse than predicting none (1.04 against 0.54 J/m²). The dipole is unchecked. Where two metals' barriers were calculated to differ by 0.65 eV or more, the measured difference was typically a third of that, so a ranking of metals is the calculation's, and may not hold in real contacts. The 25 electron barriers that were calculated at 0.6 eV or less, with 1.5 eV or more for holes, were 0.5 eV too low on average. About a fifth of the library was added after this comparison: most of its magnets, ordered alloys and semimetals, every crystal of over 24 atoms, and those with Pr, Nd or a noble gas. Eleven electron barriers with those metals, seven of them Cr's, were then 0.77 eV off, or 0.43 without Cr on BN, which was 2.2 eV too low. Three more were stopped unfinished.", "properties": {"electron barrier": {"bar": "missed, with an error in a change of substrate of 0.63 eV, against a bar of 0.40 and 1.31 for predicting no change", "least_change_taken_as_resolved": "0.65 eV"}, "hole barrier": {"bar": "missed, with an error in a change of substrate of 0.80 eV, against a bar of 0.40 and 1.71 for predicting no change", "least_change_taken_as_resolved": "0.8 eV"}}, "failed": {"a barrier's change between two metals on one substrate": "an error of 0.44 eV, against a bar of 0.40 and 0.38 for predicting no change", "work of separation": "an error in a change of 1.04 J/m², against a bar of 0.45 and 0.54 for predicting no change"}}, "known_limit": "Against measurements of liquid metals on crystals with a gap, this method's works of separation did worse than predicting no change. They are those of ideal, clean faces, and can be many times the measured ones, above all on diamond, SiC and nitrides.", "warnings": ["Nothing tests whether the two crystals would react, or whether this interface could be grown. Other faces, endings or oxygen contents can give very different values."], "caution": "Some of these results are doubtful; see the notes after them.", "substrate": {"formula": "HfSe2", "space_group": "P-3m1", "lattice_lengths_A": [3.755, 3.755, 6.19], "face": "(0001)", "cells_in_the_ending": 1, "outer_planes_before_relaxing": "Se, Hf at 1.6 Å", "hse06_gap_eV": 1.0, "spin_orbit_coupling_included": true, "bare_ionisation_energy_eV": 5.87, "bare_electron_affinity_eV": 4.87}, "film": {"formula": "Al", "space_group": "Fm-3m", "lattice_lengths_A": [3.978, 3.978, 3.978], "face": "(111)", "cells_in_the_ending": 1, "outer_planes_before_relaxing": "Al, Al at 2.3 Å", "bare_work_function_eV": 4.16}, "fit": "7 cells of Al(111) on 4 of HfSe₂(0001), with [12-3] along [11-20], in 48.8 Å² and 90 atoms; the film is strained by +0.9% and +0.9% in the plane and −0.5% along its normal", "values": {"electron_barrier_eV": 0.2, "hole_barrier_eV": 0.8, "work_of_separation_J_per_m2": 0.45, "shortest_distance_across_A": 2.95, "interface_dipole_eV": -0.92}, "standard_errors": {"electron_barrier_eV": 0.2, "hole_barrier_eV": 0.2}, "definitions": {"electron_barrier_eV": "The substrate's conduction edge less the Fermi level.", "hole_barrier_eV": "The Fermi level less the substrate's valence edge.", "work_of_separation_J_per_m2": "The energy to part the interface into two relaxed slabs, with the film still strained.", "shortest_distance_across_A": "The shortest distance between an atom of the substrate and one of the film.", "interface_dipole_eV": "How far joining raises the film's levels against the substrate's, from where a common vacuum level puts them.", "standard_errors": "Rough allowances for tied endings, a field in a slab or charge in r²SCAN's bands. They aren't statistical, and leave out the method's own error."}, "search": ["the learned potential PET-MAD, with D3's dispersion, relaxed 32 placings, and has a work of separation of 0.60 J/m² for this one", "HfSe₂ ends, before relaxing and in one cell of its face, in Se, Hf at 1.6 Å"], "other_endings": [], "bonding": "shortest distance across 2.95 Å (Al–Se, the film's atom first); contacts within 1.17 times their covalent radii and 0.7 Å of both atoms' shortest: none", "structure": {"cell_A": [[7.51, 0.0, 0.0], [-3.755, 6.503, 0.0], [0.0, 0.0, 50.4]], "symbols": "Se Hf Se Se Hf Se Se Hf Se Se Hf Se Se Hf Se Se Hf Se Se Hf Se Se Hf Se Se Hf Se Se Hf Se Se Hf Se Se Hf Se Se Hf Se Se Hf Se Se Hf Se Se Hf Se Al Al Al Al Al Al Al Al Al Al Al Al Al Al Al Al Al Al Al Al Al Al Al Al Al Al Al Al Al Al Al Al Al Al Al Al Al Al Al Al Al Al", "substrate_atoms": 48, "positions_from_the_learned_potential_A": [[1.87, 1.08, 7.2], [3.75, 6.5, 8.75], [-0.0, 2.17, 10.3], [1.88, 1.08, 13.41], [0.0, 0.0, 14.96], [-0.0, 2.17, 16.52], [1.88, 1.08, 19.6], [0.0, 0.0, 21.15], [-0.0, 2.17, 22.71], [1.87, 1.11, 25.77], [-0.0, 0.01, 27.28], [-0.05, 2.19, 28.91], [-0.0, 4.33, 7.2], [5.63, 3.25, 8.75], [-1.88, 5.42, 10.3], [-0.0, 4.34, 13.41], [-1.88, 3.25, 14.96], [-1.88, 5.42, 16.52], [-0.0, 4.34, 19.6], [-1.88, 3.25, 21.15], [-1.88, 5.42, 22.71], [0.0, 4.32, 25.77], [5.61, 3.26, 27.28], [-1.89, 5.43, 28.9], [5.63, 1.08, 7.2], [-0.0, 6.5, 8.75], [3.75, 2.17, 10.3], [5.63, 1.08, 13.41], [3.75, 0.0, 14.96], [3.75, 2.17, 16.52], [5.63, 1.08, 19.6], [3.75, 0.0, 21.15], [3.75, 2.17, 22.71], [5.62, 1.09, 25.75], [-0.02, 6.5, 27.28], [3.75, 2.14, 28.91], [3.75, 4.33, 7.2], [1.87, 3.25, 8.75], [1.88, 5.42, 10.3], [3.75, 4.34, 13.41], [1.88, 3.25, 14.96], [1.88, 5.42, 16.52], [3.75, 4.34, 19.6], [1.88, 3.25, 21.15], [1.88, 5.42, 22.71], [3.72, 4.34, 25.77], [1.86, 3.26, 27.34], [1.89, 5.46, 28.91], [0.21, 3.57, 43.2], [0.75, 2.02, 40.9], [1.82, 3.27, 38.62], [0.21, 3.58, 36.33], [0.72, 2.03, 34.06], [1.82, 3.27, 31.87], [-1.94, 5.42, 43.2], [-1.4, 3.88, 40.9], [-0.33, 5.13, 38.62], [-1.94, 5.43, 36.33], [-1.4, 3.87, 34.08], [-0.32, 5.13, 31.83], [5.04, 2.64, 43.2], [5.58, 1.09, 40.9], [-0.87, 2.34, 38.62], [5.03, 2.65, 36.33], [5.57, 1.1, 34.0], [-0.83, 2.34, 31.61], [-0.33, 0.78, 43.2], [3.97, 5.74, 40.9], [1.28, 0.48, 38.62], [-0.33, 0.79, 36.33], [3.95, 5.75, 34.07], [1.29, 0.48, 31.83], [2.89, 4.49, 43.2], [3.43, 2.95, 40.9], [4.5, 4.2, 38.62], [2.89, 4.51, 36.33], [3.44, 2.93, 34.06], [4.5, 4.19, 31.84], [2.36, 1.71, 43.2], [2.89, 0.17, 40.9], [3.96, 1.41, 38.62], [2.35, 1.72, 36.33], [2.9, 0.18, 34.07], [3.96, 1.43, 31.6], [0.75, 6.35, 43.2], [1.28, 4.81, 40.9], [2.35, 6.05, 38.62], [0.74, 6.36, 36.33], [1.29, 4.84, 34.06], [2.35, 6.03, 31.59]], "relaxed_positions_A": [[1.87, 1.08, 7.2], [3.75, 6.5, 8.75], [-0.0, 2.17, 10.3], [1.88, 1.08, 13.41], [0.0, 0.0, 14.96], [0.0, 2.17, 16.52], [1.88, 1.08, 19.6], [0.0, 0.0, 21.15], [0.0, 2.17, 22.71], [1.87, 1.11, 25.73], [-0.01, 0.0, 27.25], [-0.04, 2.17, 28.87], [-0.0, 4.33, 7.2], [5.63, 3.25, 8.75], [-1.88, 5.42, 10.3], [0.0, 4.34, 13.41], [-1.88, 3.25, 14.96], [-1.88, 5.42, 16.52], [0.0, 4.34, 19.6], [-1.88, 3.25, 21.15], [-1.88, 5.42, 22.71], [0.0, 4.33, 25.73], [5.62, 3.26, 27.25], [-1.89, 5.43, 28.84], [5.63, 1.08, 7.2], [-0.0, 6.5, 8.75], [3.75, 2.17, 10.3], [5.63, 1.08, 13.41], [3.75, 0.0, 14.96], [3.75, 2.17, 16.52], [5.63, 1.08, 19.6], [3.75, 0.0, 21.15], [3.75, 2.17, 22.71], [5.62, 1.09, 25.72], [-0.02, 6.51, 27.25], [3.75, 2.15, 28.87], [3.75, 4.33, 7.2], [1.87, 3.25, 8.75], [1.88, 5.42, 10.3], [3.75, 4.34, 13.41], [1.88, 3.25, 14.96], [1.88, 5.42, 16.52], [3.75, 4.34, 19.6], [1.88, 3.25, 21.15], [1.88, 5.42, 22.71], [3.73, 4.34, 25.73], [1.87, 3.26, 27.3], [1.88, 5.45, 28.87], [0.19, 3.58, 43.34], [0.73, 2.04, 41.04], [1.8, 3.28, 38.76], [0.19, 3.59, 36.47], [0.72, 2.03, 34.15], [1.83, 3.26, 31.9], [-1.96, 5.44, 43.34], [-1.42, 3.89, 41.04], [-0.35, 5.14, 38.76], [-1.96, 5.45, 36.47], [-1.4, 3.88, 34.17], [-0.32, 5.12, 31.87], [5.02, 2.65, 43.34], [5.55, 1.11, 41.04], [-0.89, 2.35, 38.76], [5.01, 2.66, 36.47], [5.57, 1.1, 34.11], [-0.83, 2.33, 31.73], [-0.35, 0.79, 43.34], [3.95, 5.75, 41.04], [1.26, 0.49, 38.76], [-0.35, 0.8, 36.47], [3.94, 5.75, 34.16], [1.3, 0.47, 31.87], [2.87, 4.51, 43.34], [3.41, 2.97, 41.04], [4.48, 4.21, 38.76], [2.87, 4.52, 36.47], [3.43, 2.94, 34.16], [4.52, 4.19, 31.87], [2.33, 1.72, 43.34], [2.87, 0.18, 41.04], [3.94, 1.42, 38.76], [2.33, 1.73, 36.47], [2.89, 0.18, 34.16], [3.97, 1.41, 31.72], [0.73, 6.37, 43.34], [1.26, 4.82, 41.04], [2.33, 6.07, 38.76], [0.72, 6.38, 36.47], [1.28, 4.83, 34.16], [2.36, 6.04, 31.72]], "largest_force_eV_per_A": 0.014}, "notes_on_the_results": {"warnings": ["The Fermi level has reached r²SCAN's own conduction band, whose carriers hold it back, so the barriers are less sure. The edges are read just behind the relaxed atoms."]}, "run_times": ["structure search with the learned potential PET-MAD and D3 (90 atoms): 91 s on 16 vCPUs (Intel Xeon).", "r²SCAN+rVV10 potentials and edges of a bulk crystal in our DFT code (3 atoms): 3 s on 16 vCPUs (AMD EPYC).", "HSE06 band edges of a bulk crystal in our DFT code (3 atoms): 6 s on 16 vCPUs (AMD EPYC).", "r²SCAN+rVV10 relaxation of a slab in our DFT code, 3 runs (42 to 90 atoms): 31 to 424 s each on 16 vCPUs (AMD EPYC, Intel Xeon).", "r²SCAN+rVV10 single point of a slab in our DFT code, 3 runs (42 to 90 atoms): 38 to 309 s each on 16 vCPUs (AMD EPYC, Intel Xeon)."]}